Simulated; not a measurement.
{"formula": "La5Ir3Al2", "space_group": "I2_13", "property": "plasma frequency and Fermi velocity", "method": {"name": "r²SCAN", "program": "The DFT code and BoltzTraP2 26.3.1", "known_error": "In our tests on 28 metals, its plasma frequencies missed the measured ones by 13% in the median and were mostly too high, most of all in the magnets Fe and FeSn, at 1.7 and 2.6 times the measured."}, "notes": ["BoltzTraP2 interpolated the bands from 1269 irreducible k-points. The sums over the Fermi surface are at 300 K, without spin–orbit coupling. The plasma frequency is Drude's, unscreened. All electrons are taken to have one mean free path λ, which isn't calculated. Correlations that make electrons heavier are left out.", "These are the figures of the magnetic order that is given, and can change much with that order."], "caution": "The crystal's structure or ground state is in some doubt; see the notes after the results.", "values": {"plasma_frequency_eV": 1.79, "rms_fermi_velocity_1e5_m_per_s": 1.7, "resistivity_times_mean_free_path_1e-16_ohm_m2": 28.5, "spin_polarisation_of_current_percent": -1}, "structure": {"cell": {"a": 10.025}, "sites": [["La", "8a", 0.1069, 0.1069, 0.1069], ["La", "12b", 0.438, 0, 0.25], ["Ir", "12b", 0.8656, 0, 0.25], ["Al", "8a", 0.2992, 0.2992, 0.2992]], "relaxed_in": "r²SCAN", "starting_structure": "a guess, made by putting other elements into another crystal's structure, and relaxing or resizing it with learned potentials"}, "ground_state": {"method": "r²SCAN", "program": "dft", "energy_above_hull_meV_per_atom": 0, "magnetic_order": "ferromagnetic"}, "notes_on_the_results": {"notes": ["The mean plasma frequency is 1.26 eV for the majority spin and 1.27 eV for the minority spin, which add in squares. In these sums the two spins have 0.55 and 0.51 states per eV and atom, with root-mean-square velocities of 1.66 and 1.75 × 10⁵ m/s. With one relaxation time, the current's spin polarisation is 1%, in favour of the minority spin.", "The remaining notes are on the crystal's structure and ground state.", "DFT often gives a metal weak moments that the real one lacks, so this one's may not be real."]}, "run_times": {"this_property": ["r²SCAN single point with band energies, 15 runs (20 atoms, 6×6×6 k-mesh, spin-polarised): from 66 s (bands at 18 k-points) to 6.2 min (bands at 318 k-points) on 16 vCPUs (AMD EPYC), summing to 52 min.", "BoltzTraP2, band interpolation and Boltzmann transport, 6 runs (20 atoms): from 4 s (19 bands, 18 irreducible k-points) to 26 s (21 bands, 1,269 irreducible k-points) on 4 vCPUs (Intel Xeon), summing to 54 s.", "Together these used 14 vCPU-hours."]}}